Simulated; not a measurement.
{"property": "energy of slip along a plane", "host": "GeO2", "host_structure": "rutile-type", "slip": "slip by [1 1 0] on (0 0 1)", "series": ["The slip by [1 1 0] on (0 0 1) in rutile-type crystals", "Slip in rutile-type GeO2"], "definition": "It's the generalised stacking-fault energy: the excess over the perfect crystal, for each unit of area, as the crystal above a plane slips on that below. Its highest value is the unstable fault energy, and isn't a dislocation's Peierls barrier. On the straight path the atoms and the cell relax only along the normal. Its second half mirrors its first. On the free path they also relax sideways, at right angles to the vector. No atom relaxes along the vector, and the plane keeps its smallest cell, so a lower route may exist. This slip was chosen for its wide gap and short vector, and needn't be one that the crystal uses. Where the plane has unlike gaps between its layers of atoms, the curve is for one of them, which the structure shows.", "method": "r²SCAN in our DFT code, with plane waves and PAW, in a leaning periodic cell of 48 atoms with no vacuum, and one slip plane in its 23 Å. The learned potential PET-MAD mapped 187 shifts, up to 2.2 Å to either side of the straight path. Its lowest route gave the free path's starts. The plane waves faded out smoothly about a cutoff of 540 eV, with Gaussian smearing of 0.05 eV, and energies are taken to zero width. It was relaxed on 6×6×1 k-points, and its energy is on 11×11×1. Our DFT code's search for lower electronic states ran on each final structure, and included magnetic ones. HSE06, PBEsol and LDA repeated the highest points as single points on r²SCAN's structures, at 510, 510 and 510 eV. The structures were scaled by 1.004 for PBEsol and 0.995 for LDA, which brings the pure host to that functional's own volume. HSE06 took the coarser mesh, and its energies add r²SCAN's change from that to the finer one. As one of a random few per cent, r²SCAN's single points were repeated in VASP 6.6.1, at 520 eV and from our DFT code's moments, on the coarser mesh and with our DFT code's change to the finer one added. There is no spin–orbit coupling, and no vibration or temperature. Neighbours are listed out to 2.29 Å, or to 1.22 times the nearest one's distance if that is more.", "known_errors": "The energy of slip hasn't been checked against measurements. Cells half as long again moved six curves' tops by 0.3% on average. A search on a wider grid, with about four times the points, found no lower unbroken path for any of 20 curves drawn at random.", "doubts": ["Some of these results are doubtful; see the notes after them."], "geometry_r2SCAN": {"vector_in_the_printed_cells_ang": [-4.412, -4.412, 0.0], "its_length_ang": 6.239, "gap_between_the_atomic_planes_ang": 1.435}, "straight_path": {"highest_energy_mJ_per_m2": {"r2SCAN": 5476, "HSE06": 5376, "PBEsol": 5116, "LDA": 5718, "r2SCAN in VASP": 5498}, "agreement": "The methods agree on the sign. They span 602, or 11% of their mean size.", "its_share_of_the_vector": 0.46, "steepest_slope_r2SCAN_GPa": 46.99, "curve_r2SCAN": {"share_of_the_vector": [0.062, 0.125, 0.188, 0.25, 0.312, 0.375, 0.438, 0.46, 0.5], "energy_mJ_per_m2": [973, 2752, 4127, 4950, 5360, 5470, 5475, 5476, 5476], "restoring_stress_GPa": [42.56, 43.31, 27.2, 15.81, 5.33, 0.26, 0.12, 0.08, 0.0], "expansion_along_the_normal_ang": [0.07, 0.28, 0.58, 0.84, 1.3, 3.15, 3.24, 3.28, 3.34], "gap_on_the_mesh_eV": [2.34, 1.31, 0.56, 0.01, 0.04, 0.71, 0.74, 0.74, 0.75], "shortest_distance_across_the_plane_ang": ["O–Ge 1.76", "O–Ge 1.78", "O–Ge 1.89", "O–Ge 2.08", "O–Ge 2.75", "O–O 4.45", "O–O 4.59", "O–O 4.65", "O–O 4.77"]}, "at_the_highest_point_r2SCAN": {"on_the_coarser_mesh_mJ_per_m2": 5476, "nearest_inequivalent_atoms": [{"element": "Ge", "height_ang": -2.69, "neighbours_ang": "2 O at 1.781, 2 O at 1.938", "bader_charge_e": 2.26}, {"element": "O", "height_ang": -2.36, "neighbours_ang": "1 Ge at 1.893, 1 Ge at 1.938", "bader_charge_e": -1.11}, {"element": "O", "height_ang": 2.03, "neighbours_ang": "1 Ge at 1.893, 1 Ge at 1.938", "bader_charge_e": -1.11}, {"element": "Ge", "height_ang": 2.36, "neighbours_ang": "2 O at 1.781, 2 O at 1.938", "bader_charge_e": 2.26}, {"element": "Ge", "height_ang": 3.49, "neighbours_ang": "2 O at 1.893, 2 O at 1.918, 2 O at 1.961", "bader_charge_e": 2.55}, {"element": "O", "height_ang": 3.67, "neighbours_ang": "1 Ge at 1.781, 1 Ge at 1.892, 1 Ge at 1.918", "bader_charge_e": -1.3}], "cell_ang": [[4.412, 0.0, 0.0], [0.0, 4.412, 0.0], [-2.029, -2.029, 26.236]], "atoms_ang": ["Ge 2.206 2.206 -0.535", "O 3.556 0.855 -0.544", "O 0.855 3.556 -0.544", "Ge 0.000 0.000 0.887", "O 3.061 3.061 0.898", "O 1.350 1.350 0.898", "Ge 2.206 2.206 2.342", "O 3.556 0.855 2.323", "O 0.855 3.556 2.323", "Ge 0.000 0.000 3.744", "O 3.061 3.061 3.775", "O 1.350 1.350 3.775", "Ge 2.206 2.206 5.238", "O 3.556 0.855 5.182", "O 0.855 3.556 5.182", "Ge 0.000 0.000 6.573", "O 3.061 3.061 6.667", "O 1.350 1.350 6.666", "Ge 2.206 2.206 8.210", "O 3.556 0.855 8.027", "O 0.855 3.556 8.027", "Ge 0.000 0.000 9.335", "O 3.061 3.061 9.666", "O 1.350 1.350 9.664", "Ge 0.176 0.176 14.385", "O 1.527 3.238 14.055", "O 3.238 1.527 14.055", "Ge 2.382 2.382 15.510", "O 1.032 1.032 15.693", "O -0.679 -0.679 15.693", "Ge 0.176 0.176 17.147", "O 1.527 -1.174 17.053", "O -1.174 1.527 17.053", "Ge 2.382 2.382 18.482", "O 1.032 1.032 18.538", "O -0.679 -0.679 18.538", "Ge 0.176 0.176 19.976", "O 1.527 -1.174 19.945", "O -1.174 1.527 19.945", "Ge 2.382 2.382 21.378", "O 1.032 1.032 21.396", "O -0.679 -0.679 21.396", "Ge 0.176 0.176 22.833", "O 1.527 -1.174 22.821", "O -1.174 1.527 22.821", "Ge 2.382 2.382 24.255", "O 1.032 1.032 24.263", "O -0.679 -0.679 24.263"]}}, "free_path": "It leapt 2.6 Å sideways between two points, past a ridge that wasn't calculated, so it gives no barrier.", "perfect_crystal_r2SCAN": {"space_group": "P4_2/mnm (136)", "unstrained_cell_to_which_the_indices_refer": {"a_ang": 4.412, "b_ang": 4.412, "c_ang": 2.87, "alpha": 90.0, "beta": 90.0, "gamma": 90.0}, "bulk_modulus_at_fixed_shape_and_sites_GPa": 269, "unstrained_gap_eV": 2.5, "atoms": [{"element": "Ge", "neighbours_ang": "4 O at 1.877, 2 O at 1.910", "bader_charge_e": 2.61}, {"element": "O", "neighbours_ang": "2 Ge at 1.877, 1 Ge at 1.910", "bader_charge_e": -1.31}]}, "notes_on_the_results": {"doubts": ["A relaxation ended before it had converged.", "On the straight path the crystal came apart at 0.38, 0.44, 0.46 and 0.50 of the vector, so the energy there is that of two constrained faces, and no barrier to slip."]}, "run_times": ["r²SCAN relaxation of the perfect crystal, in our DFT code (6 atoms): 18 s on 8 vCPUs (AMD EPYC).", "a search of paths of slip on the learned potential PET-MAD (30 atoms): 108 s on 16 vCPUs (AMD EPYC).", "r²SCAN single points of the perfect crystal, in our DFT code (48 atoms): 48 s on 8 vCPUs (AMD EPYC).", "r²SCAN relaxations and single points along a slip, in our DFT code, 25 runs (48 atoms): 186 to 1,074 s each on 16 vCPUs (AMD EPYC, Intel Xeon).", "HSE06 single points on r²SCAN's structures, in our DFT code (48 atoms): 852 s on 16 vCPUs (AMD EPYC).", "PBEsol search for the perfect crystal's volume, in our DFT code (6 atoms): 11 s on 8 vCPUs (Intel Xeon).", "PBEsol single points on r²SCAN's structures, in our DFT code (48 atoms): 292 s on 16 vCPUs (AMD EPYC).", "LDA search for the perfect crystal's volume, in our DFT code (6 atoms): 11 s on 8 vCPUs (Intel Xeon).", "LDA single points on r²SCAN's structures, in our DFT code (48 atoms): 209 s on 16 vCPUs (AMD EPYC)."]}